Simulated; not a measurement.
{"formula": "Zr2Ni9Sb", "space_group": "P4/mmm", "property": "Bader charges", "method": {"name": "r²SCAN, with Bader's analysis of the density", "program": "our DFT code", "known_error": "In our tests on over 100 crystals, our DFT code's and VASP's mean charges of an element differed by 0.01 e in the median, and by about 0.3 e at most, in perchlorates, where our DFT code's match a calculation with all the electrons."}, "notes": ["Sites are numbered by element in the order of the structure's list, and are given only where an element's atoms differ by 0.05 e or more.", "A Bader charge is not an oxidation state: in a salt it's usually smaller, and in an alloy it also counts how the atoms share the space.", "Our own script averages the atoms' charges, and gives any maximum of the density on a bond between two like atoms of a non-metal or metalloid to those atoms.", "Electrons between the atoms, as in an electride, count as an atom's unless the density has a maximum there.", "The values leave out spin–orbit coupling."], "structure": {"cell": {"a": 3.714, "c": 11.082}, "sites": [["Zr", "2g", 0, 0, 0.3328], ["Ni", "1c", 0.5, 0.5, 0], ["Ni", "2e", 0, 0.5, 0.5], ["Ni", "2h", 0.5, 0.5, 0.3319], ["Ni", "4i", 0, 0.5, 0.1655], ["Sb", "1a", 0, 0, 0]], "relaxed_in": "r²SCAN", "starting_structure": "a guess, made by putting other elements into a known structure and scaling its cell"}, "values": {"mean_charges_e": {"Zr": 1.58, "Ni": -0.38, "Sb": 0.25}, "charges_of_unlike_sites_e": {"Ni1": -0.11, "Ni2": -0.53, "Ni3": -0.5, "Ni4": -0.31}, "mean_basin_volumes_Å3": {"Zr": 12.0, "Ni": 12.5, "Sb": 16.5}}, "ground_state": {"method": "r²SCAN", "program": "our DFT code", "energy_above_hull_meV_per_atom": 52, "magnetic_order": "none"}, "run_times": {"this_property": ["Our DFT code, r²SCAN single point with Bader charges (12 atoms, 588 k-points): 81 s on 4 vCPUs (Intel Xeon)."]}}